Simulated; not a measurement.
{"formula": "Al2TeO6", "space_group": "P321", "property": "elastic stiffness", "method": {"name": "r²SCAN, from the stresses under strains of about 1% with the atoms relaxed, at 0 K", "program": "dft", "known_error": "In our tests of r²SCAN on semiconductors and insulators without moments, the bulk modulus was typically 6% from the measured one (167 crystals), and the shear modulus 4%, mostly too high (57)."}, "notes": ["The constants are the independent ones, in Voigt's notation, with x along a and y in the plane of a and b.", "The first three moduli are a polycrystal's, as Hill's means of Reuss's and Voigt's bounds, and they give the sound speeds and the Debye temperature. The hydrostatic bulk modulus is a single crystal's, in the limit of zero pressure. The minimum conductivity is Cahill's estimate of what vibrations alone would carry in the same solid fully disordered, at high temperature, and isn't the crystal's.", "An elastically stable crystal can still have unstable vibrations.", "The values leave out spin–orbit coupling.", "The remaining notes are on the crystal's structure and ground state.", "The gap in r²SCAN is typically 20 to 30% too narrow, by our tests."], "structure": {"cell": {"a": 8.297, "c": 4.35}, "sites": [["Al", "3e", 0.3576, 0, 0], ["Al", "3f", 0.6928, 0, 0.5], ["Te", "1a", 0, 0, 0], ["Te", "2d", "1/3", "2/3", 0.4903], ["O", "6g", 0.1028, 0.2245, 0.2329], ["O", "6g", 0.1092, 0.5703, 0.2541], ["O", "6g", 0.2174, 0.4418, 0.7274]], "relaxed_in": "r²SCAN", "starting_structure": "a guess, made by putting other elements into another crystal's structure, and relaxing or resizing it with learned potentials"}, "values": {"bulk_modulus_GPa": 212, "shear_modulus_GPa": 130, "young_modulus_GPa": 324, "poisson_ratio": 0.25, "elastically_stable": true, "elastic_constants_GPa": {"C11": 409, "C12": 140, "C13": 127, "C33": 315, "C44": 137, "C14": 7.5}, "density_g_per_cm3": 5.33, "hydrostatic_bulk_modulus_GPa": 210, "bulk_modulus_bounds_GPa": [210, 214], "shear_modulus_bounds_GPa": [129, 131], "universal_anisotropy_index": 0.08, "bulk_over_shear_modulus": 1.63, "young_moduli_along_x_y_z_GPa": [335, 335, 256], "linear_compressibilities_along_x_y_z_per_TPa": [1.33, 1.33, 2.1], "longitudinal_sound_speed_km_per_s": 8.5, "transverse_sound_speed_km_per_s": 4.94, "mean_sound_speed_km_per_s": 5.48, "debye_temperature_K": 767, "minimum_lattice_thermal_conductivity_W_per_m_K": 2.3}, "ground_state": {"method": "r²SCAN", "program": "dft", "energy_above_hull_meV_per_atom": 66, "magnetic_order": "none"}, "notes_on_the_results": {"notes": ["The remaining notes are on the crystal's structure and ground state.", "The crystal lies 66 meV per atom above another structure of this formula, one built by analogy with a form of Ga₂TeO₆, in space group P4_2/mnm."]}, "run_times": {"this_property": ["r²SCAN relaxation in a fixed cell for the elastic constants, 4 runs (27 atoms, 84 k-points, 5 steps): 19 to 28 s each on 16 vCPUs (AMD EPYC), summing to 93 s."]}}